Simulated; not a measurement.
{"film": "amorphous InGaZnO₄ of low density (4.75 g/cm³)", "defect": "an oxygen vacancy", "series": "Oxygen vacancies in amorphous InGaZnO₄ of low density (4.75 g/cm³), from site to site", "method": "Plane-wave PAW DFT in our DFT code, at the one k-point (¼, ¼, ¼) and at the film's own fixed lattice. r²SCAN found the structures, with the middle of a smooth cutoff at 330 eV in the searches and then at 540 eV. HSE06, DD-PBE0 and HISS are single points at those structures, at 510 eV. DD-PBE0 has 1/ε∞ = 0.337 of exact exchange, by the film's calculated ε∞, and HISS is a double range-separated hybrid. An even number of electrons was relaxed without spin, and then tested for a lower magnetic state in r²SCAN, but in the hybrids only at saddles with a narrow gap. \"HSE06, relaxed\" is no single point, but has each structure converged again in HSE06. At each charge DFT relaxed starting structures about the site, and for a full shell that stayed there a learned potential proposed more. The lowest form at the site was taken, which needn't be the lowest in the cell. Where hops were searched, it then settled, step by step, into any lower minimum that it reaches with its electrons kept, either over less than 0.2 eV or, if that minimum is no hop away, by a way no higher than its lowest hop. Values are for the settled form unless they say otherwise. A vacancy lies at that O site of the perfect film which is left over when all O are matched to those by the least movement, so it can move while trapped electrons stay on some of the same metals. An ionised one often settles at another site, and its main level then includes that move. Annealing, which wasn't done, would let an ionised one find lower sites and the glass close up further about it, and so raise its levels. A hop moves an O or H by over 1.5 Å to another site, or changes what an H is bonded to. It keeps any trapped electrons at every minimum and saddle on its way, and in r²SCAN has a barrier back of at least 0.15 eV. Its barrier is r²SCAN's highest saddle over the start, with no zero-point energy or correction for images. Where it has several, those within 0.1 eV of that one were tested too, and some lower ones, as where its prefactor is large. Its rate adds the waiting time over any of them that lengthens the wait by a quarter or more in some method. An untested one may still be the slowest. A rate is along that one way, and counts no time in any minimum but the start. A hop's end may fall further. A single hop may be undone, so these aren't the activation energies of diffusion. Climbing-image nudged elastic bands (NEBs) ran towards the likeliest neighbouring minima. A saddle was sought at each hump, and any that converged was relaxed down both sides, until saddles, or NEBs with no hump, joined the two ends, or a few rounds had run. The lowest hops found are given, with each sort of end in turn. Rates are from harmonic transition-state theory with quantum modes and no thermal expansion, times Skodje and Truhlar's tunnelling factor for a parabolic barrier. A prefactor is one saddle's rate divided by exp(−barrier/kT), so it includes the zero-point energy, which the barrier leaves out. Every method's rate has r²SCAN's prefactor, in which any other mode within 15 cm⁻¹ of zero counts as 15. The modes are the whole cell's, at the lower cutoff. Structures and charges are r²SCAN's. In, Ga and Zn count as bonded to O within 2.65, 2.35 and 2.5 Å, and to H within 2.45, 2.2 and 2.25. A bond to O is broken or made if it passes that by 0.15 Å on both sides. Coordinates are in Å from the O, the vacant site, the H or the middle of two H.", "film's_making": "The film is modelled by 8 cubic, periodic and stoichiometric cells of 168 atoms, with no surface and no hydrogen of their own. A learned potential cooled each from a melt, at 10 K/ps from 1,900 to 700 K, in a swollen box that it then released, which left it less dense, with wider voids. r²SCAN relaxed the cells to zero pressure, though a cube keeps a shear stress of about 1 GPa, and aged them: it put a vacancy (neutral, and +2) or a proton at each O, or a hydride beside each metal atom, relaxed, undid that and relaxed again, and kept any form that was over 0.04 eV lower with no O–O or metal–metal bond. A wider search can still find lower ones. A sputtered or ALD film isn't made so, and its structure may differ.", "known_errors": "At 34 sites r²SCAN's search was repeated with twice the effort and another seed. Of their 50 lowest barriers, 37 stayed within 0.05 eV. The rest moved by a median of 24%, and three several-fold, mostly as the defect began in another form. At the full cutoff and with opposite finite differences, 12 hops' r²SCAN prefactors moved by 0.08 of a decade (root mean square; 20%), but the harmonic approximation itself wasn't tested. Converged again in cells eight times as large, in r²SCAN at the lower cutoff, 61 barriers moved by 0.10 eV (root mean square; 12% of their mean), and most where the defect rearranges the film widely. Nine more had saddles whose filled level lay over r²SCAN's conduction edge or within 0.3 eV of it, and at least four of those ionised. Even with their electrons kept at the defect, the nine fell by 25% on average (17% in HSE06 at those structures), and two by over 75%. At the same structures, 31 r²SCAN barriers differed in VASP by 0.05 eV (root mean square; 6%). Against the RPA at the same structures, 36 barriers of defects with H were on average 12% lower in r²SCAN, and 7 to 8% in HSE06 and DD-PBE0, while HISS's scattered by 12%. For 24 of bare vacancies, the root mean square difference was 5% in HSE06 and DD-PBE0, 10% in r²SCAN and 14% in HISS. ", "lab_check": "We found no measured barrier or rate that is known to be this defect's, so these values are unchecked. Models of films' anneals and transistors' drift that were built on like calculations have missed their tests against measurements.", "cell": {"atoms": "In24 Ga24 Zn24 O96", "side_Å": 13.91, "film's_density_g/cm³": 4.75}, "site": "cell 2, site 107 (InZn2), an O that was chosen at random, apart from its cell's others", "charges": [{"charge": "+2", "start": {"vacant_O_site_in_the_perfect_film": {"its_metals_(and_how_many_O_each_has)": "Zn at 1.83 Å (3 O), Zn at 1.94 Å (4 O), In at 2.03 Å (5 O)", "Bader_charge_e": -1.27, "electron's_potential_energy_over_the_mean_at_O_eV": 0.61}}, "search": "10 relaxations at neighbouring places, 16 NEBs and 17 saddles", "hops": [{"hop": "the vacancy moves", "saddles_on_the_way": 1, "film's_change": {"furthest_move": "O by 2.54 Å", "move_over_0.5_Å": "4 O, 3 Zn, 2 Ga and 1 In", "bonds_broken": "1 Ga–O and 1 Zn–O", "bonds_made": "1 In–O, 1 Ga–O and 1 Zn–O"}, "saddle": {"its_unstable_mode_moves_most": "O", "moving_O's_metals": "Ga at 1.77 Å (4 O), Ga at 1.78 Å (4 O)", "atoms_within_3.5_Å_of_the_moving_O_xyz": "O 0.00 0.00 0.00; Ga -0.02 1.27 -1.24; Ga 0.24 0.33 1.73; O -1.84 1.46 -1.45; O 0.95 -1.40 2.19; O 1.01 2.73 -0.73; O -1.24 -0.15 2.80; O 1.00 1.94 2.20; O 0.59 1.22 -2.95; Ga -3.05 1.48 -0.05", "imaginary_wavenumber_cm⁻¹": 74}, "end": {"metals_about_the_emptied_site": "Ga2Zn"}, "end_over_the_start_eV": {"r²SCAN": -1.08, "HSE06": -1.04, "DD-PBE0": -0.98, "HISS": -0.99, "HSE06, relaxed": -1.03}, "barrier_eV": {"r²SCAN": 0.51, "HSE06": 0.52, "DD-PBE0": 0.53, "HISS": 0.53, "HSE06, relaxed": 0.52}, "barrier's_range_across_methods": {"eV": 0.02, "percent_of_their_mean": 4}, "zero-point_change_eV": 0.01, "rates": {"100 °C": {"prefactor_THz": 2.9, "log10_of_the_rate_per_second": {"r²SCAN": 5.5, "HSE06": 5.4, "DD-PBE0": 5.3, "HISS": 5.3, "HSE06, relaxed": 5.4}, "range_in_decades": 0.3}, "250 °C": {"prefactor_THz": 3.2, "log10_of_the_rate_per_second": {"r²SCAN": 7.6, "HSE06": 7.5, "DD-PBE0": 7.4, "HISS": 7.4, "HSE06, relaxed": 7.5}, "range_in_decades": 0.2}, "400 °C": {"prefactor_THz": 3.4, "log10_of_the_rate_per_second": {"r²SCAN": 8.7, "HSE06": 8.6, "DD-PBE0": 8.5, "HISS": 8.6, "HSE06, relaxed": 8.6}, "range_in_decades": 0.2}}}, {"hop": "the vacancy moves", "saddles_on_the_way": 1, "film's_change": {"furthest_move": "O by 2.67 Å", "move_over_0.5_Å": "2 O, 2 Zn and 1 In", "bonds_broken": "1 In–O and 1 Zn–O", "bonds_made": "3 Zn–O"}, "saddle": {"its_unstable_mode_moves_most": "O", "moving_O's_metals": "In at 1.98 Å (4 O), Zn at 2.03 Å (4 O)", "atoms_within_3.5_Å_of_the_moving_O_xyz": "O 0.00 0.00 0.00; In -0.25 0.41 1.92; Zn 0.65 -1.85 0.51; Zn -2.71 0.20 -0.49; O -0.91 -1.69 2.12; O 0.35 -3.07 -0.87; Zn 3.04 0.72 -0.98; O -2.89 -1.67 -0.15; O 0.54 3.00 -1.38; O 2.71 -0.92 -1.95; In -1.59 -2.73 -1.42; O 1.68 -2.12 2.21", "imaginary_wavenumber_cm⁻¹": 127}, "end": {"metals_about_the_emptied_site": "In2Zn"}, "end_over_the_start_eV": {"r²SCAN": -0.07, "HSE06": -0.1, "DD-PBE0": -0.06, "HISS": -0.05}, "barrier_eV": {"r²SCAN": 1.02, "HSE06": 1.04, "DD-PBE0": 1.12, "HISS": 1.2, "HSE06, relaxed": 1.03}, "barrier's_range_across_methods": {"eV": 0.17, "percent_of_their_mean": 16}, "zero-point_change_eV": -0.05, "rates": {"100 °C": {"prefactor_THz": 41.0, "log10_of_the_rate_per_second": {"r²SCAN": -0.2, "HSE06": -0.5, "DD-PBE0": -1.6, "HISS": -2.5, "HSE06, relaxed": -0.3}, "range_in_decades": 2.3}, "250 °C": {"prefactor_THz": 36.0, "log10_of_the_rate_per_second": {"r²SCAN": 3.7, "HSE06": 3.5, "DD-PBE0": 2.7, "HISS": 2.0, "HSE06, relaxed": 3.6}, "range_in_decades": 1.6}, "400 °C": {"prefactor_THz": 34.0, "log10_of_the_rate_per_second": {"r²SCAN": 5.9, "HSE06": 5.7, "DD-PBE0": 5.1, "HISS": 4.6, "HSE06, relaxed": 5.8}, "range_in_decades": 1.3}}, "notes": ["At the end, relaxing in HSE06 led to another structure, with a move of 0.5 Å, so that has no value."]}, {"hop": "the vacancy moves", "saddles_on_the_way": 2, "film's_change": {"furthest_move": "O by 3.37 Å", "move_over_0.5_Å": "3 O, 2 Zn, 1 Ga and 1 In", "bonds_broken": "1 In–O, 1 Ga–O and 2 Zn–O", "bonds_made": "1 In–O and 3 Zn–O"}, "saddle": {"its_unstable_mode_moves_most": "O", "moving_O's_metals": "Zn at 1.98 Å (4 O), In at 1.99 Å (4 O), Ga at 2.13 Å (5 O)", "atoms_within_3.5_Å_of_the_moving_O_xyz": "O 0.00 0.00 0.00; Zn -0.07 -1.53 -1.25; In -1.77 0.91 0.10; Ga 1.62 -1.18 0.71; O 0.17 -2.49 0.64; Ga -1.32 -1.89 1.38; O 2.04 -1.35 -1.15; O 2.67 0.34 1.08; O -2.67 -0.92 0.74; Zn 1.48 1.41 -2.75", "imaginary_wavenumber_cm⁻¹": 85}, "end": {"metals_about_the_emptied_site": "In2Ga"}, "end_over_the_start_eV": {"r²SCAN": 0.23, "HSE06": 0.24, "DD-PBE0": 0.27, "HISS": 0.25, "HSE06, relaxed": 0.23}, "barrier_eV": {"r²SCAN": 1.13, "HSE06": 1.13, "DD-PBE0": 1.26, "HISS": 1.34, "HSE06, relaxed": 1.13}, "barrier's_range_across_methods": {"eV": 0.21, "percent_of_their_mean": 18}, "zero-point_change_eV": -0.07, "rates": {"100 °C": {"prefactor_THz": 110.0, "log10_of_the_rate_per_second": {"r²SCAN": -1.3, "HSE06": -1.3, "DD-PBE0": -2.9, "HISS": -4.1, "HSE06, relaxed": -1.3}, "range_in_decades": 2.8}, "250 °C": {"prefactor_THz": 83.0, "log10_of_the_rate_per_second": {"r²SCAN": 3.0, "HSE06": 3.0, "DD-PBE0": 1.8, "HISS": 1.0, "HSE06, relaxed": 3.0}, "range_in_decades": 2.0}, "400 °C": {"prefactor_THz": 74.0, "log10_of_the_rate_per_second": {"r²SCAN": 5.4, "HSE06": 5.4, "DD-PBE0": 4.5, "HISS": 3.8, "HSE06, relaxed": 5.4}, "range_in_decades": 1.6}}}]}, {"charge": "0", "start": {"vacant_O_site_in_the_perfect_film": {"its_metals_(and_how_many_O_each_has)": "Zn at 1.83 Å (3 O), Zn at 1.94 Å (4 O), In at 2.03 Å (5 O)", "Bader_charge_e": -1.27, "electron's_potential_energy_over_the_mean_at_O_eV": 0.61}, "trapped_electrons": {"of_the_highest_filled_level": "Zn with 2 O has 20% (and gains 0.49 e), In with 3 O has 18% (and gains 0.69 e)", "closest_of_those_metals": "Zn–In at 2.53 Å, against 3.64 in the perfect film"}}, "search": "11 relaxations at neighbouring places, 14 NEBs and 16 saddles", "ionising": "It can give electrons to the conduction band. In r²SCAN the lowest such way found has its top 1.58 eV over the start. That is only an upper bound, and has no rate, since the band lies well over its true edge at this k-point. That way is lower than any hop that was found at this charge, so in r²SCAN it would probably ionise first.", "hops": [{"hop": "the vacancy moves", "saddles_on_the_way": 3, "film's_change": {"furthest_move": "O by 2.50 Å", "move_over_0.5_Å": "2 O, 3 Zn and 1 In", "bonds_broken": "1 In–O and 2 Zn–O", "bonds_made": "4 Zn–O"}, "saddle": {"its_unstable_mode_moves_most": "O", "moving_O's_metals": "Zn at 2.00 Å (4 O), In at 2.19 Å (3 O), Zn at 2.28 Å (3 O)", "atoms_within_3.5_Å_of_the_moving_O_xyz": "O 0.00 0.00 0.00; Zn 0.31 -1.91 0.51; In 0.64 0.90 1.89; Zn 2.22 0.36 -0.39; Zn -2.47 0.08 -0.51; O -1.04 -1.94 2.00; O 0.41 2.82 -1.56; O 2.50 -0.94 -1.89; O 0.20 -3.16 -0.94; O -1.15 1.68 2.78; O 1.57 -2.29 2.09; O -3.00 -1.78 -0.25", "imaginary_wavenumber_cm⁻¹": 214}, "end": {"trapped_electrons": {"of_the_highest_filled_level": "In with 3 O has 35% (and gains 0.78 e)"}, "metals_about_the_emptied_site": "In2Zn"}, "end_over_the_start_eV": {"r²SCAN": 0.99, "HSE06": 1.21, "DD-PBE0": 1.43, "HISS": 1.53, "HSE06, relaxed": 1.2}, "barrier_eV": {"r²SCAN": 1.9, "HSE06": 2.18, "DD-PBE0": 2.46, "HISS": 2.68, "HSE06, relaxed": 2.17}, "barrier's_range_across_methods": {"eV": 0.78, "percent_of_their_mean": 34}, "zero-point_change_eV": -0.12, "rates": {"100 °C": {"prefactor_THz": 1600.0, "log10_of_the_rate_per_second": {"r²SCAN": -10.5, "HSE06": -14.2, "DD-PBE0": -18.1, "HISS": -21.0, "HSE06, relaxed": -14.1}, "range_in_decades": 10.5}, "250 °C": {"prefactor_THz": 990.0, "log10_of_the_rate_per_second": {"r²SCAN": -3.4, "HSE06": -6.0, "DD-PBE0": -8.7, "HISS": -10.8, "HSE06, relaxed": -5.9}, "range_in_decades": 7.5}, "400 °C": {"prefactor_THz": 810.0, "log10_of_the_rate_per_second": {"r²SCAN": 0.6, "HSE06": -1.4, "DD-PBE0": -3.5, "HISS": -5.2, "HSE06, relaxed": -1.3}, "range_in_decades": 5.8}}, "notes": ["At the end, in r²SCAN, the highest filled level lies over the conduction edge or within 0.3 eV of it, so in a larger cell the band may take its electrons."]}]}], "note_on_the_runs": "A run of rough relaxations has up to four, with the time of all and the steps of the longest.", "run_times": ["rough r²SCAN relaxations of a search, in our DFT code, 6 runs (167 atoms): 272 to 651 s each on 8 vCPUs (AMD EPYC).", "rough r²SCAN bands, with their saddles and descents, in our DFT code, 30 runs (167 atoms): 148 to 2,041 s each on 8 vCPUs (AMD EPYC).", "r²SCAN saddle search and single point, in our DFT code, 5 runs (167 atoms): 353 to 415 s each on 8 vCPUs (AMD EPYC, Intel Xeon).", "single points in HSE06, DD-PBE0, HISS, with the search for lower states, in our DFT code, 8 runs (167 atoms): 41 to 118 s each on one H200.", "HSE06 saddle search and single point, in our DFT code, 4 runs (167 atoms): 30 to 38 s each on one H200.", "r²SCAN relaxation and single point, in our DFT code, 4 runs (167 atoms): 290 to 712 s each on 8 vCPUs (AMD EPYC).", "HSE06 relaxation and single point, in our DFT code, 4 runs (167 atoms): 20 to 33 s each on one H200.", "the whole cell's rough r²SCAN force constants, by finite differences, in our DFT code, 6 runs (167 atoms): 182 to 239 s each on one H200."]}